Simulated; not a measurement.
{"material": "Im-3m V(110) on Pnma YFeO₃(100)", "family": "metals on semiconductors and insulators", "design": {"substrate": "YFeO3", "film": "V", "fit": 1}, "method": "Our DFT code. r²SCAN+rVV10 with PAW at 480 eV and a dipole correction, on two stoichiometric slabs that meet at one interface, in vacuum. A metal's slab is about 12 Å thick, and another's about 18 to 22 Å, or less in the densest crystals. The learned potential PET-MAD, with D3, thins the strained film, relaxes each slab's far face, and searches the placings of a few stored endings. It moves a magnetic metal, and some other magnets, only as a whole, and those thin as a usual metal does. For up to three pairs of endings, DFT then relaxes up to 6 Å on each side of the interface, with the rest of the film rigid, and the same atoms of each slab alone. The values are those of the pair with the highest work of separation less the cost of its two cuts, which is the potential's less what the bare slabs gain in DFT. Band edges are the unstrained bulk crystals' in HSE06, plus spin–orbit shifts from r²SCAN in VASP where an element is as heavy as Cu (in a magnet, only with Se, Br, Te or I). They are lined up by the atoms' potentials in each slab's middle, and followed to the interface along any field there. Where a metal's carriers enter r²SCAN's own bands, they are read just behind the relaxed atoms. The crystals were relaxed once beforehand in VASP's r²SCAN+rVV10, and PET-MAD ranked their faces.", "check_against_measurements": {"summary": "The barriers were compared with published measurements on 249 pairs, whatever face was measured and with a pair's two barriers related by its measured gap, and were 0.45 eV off for electrons and 0.53 for holes (root mean square), with the largest misses on wide gaps. Their differences between two substrates under one metal beat predicting none, though for electrons only narrowly without the gaps of over 5 eV, but those between two metals on one substrate didn't: they were 0.44 eV off against 0.38, though 70% of those measured at 0.2 eV or more had the right sign. The works were compared with those of 62 pairs, mostly from liquid drops on ceramics or glass and then raised by 28% (the median by which the solid metals' calculated surface energies exceed their liquids' measured surface tensions), and were 0.76 J/m² too high on average, most of all on nitrides, SiC and diamond, and their differences were worse than predicting none (1.04 against 0.54 J/m²). The dipole is unchecked. Where two metals' barriers were calculated to differ by 0.65 eV or more, the measured difference was typically a third of that, so a ranking of metals is the calculation's, and may not hold in real contacts. The 25 electron barriers that were calculated at 0.6 eV or less, with 1.5 eV or more for holes, were 0.5 eV too low on average. About a fifth of the library was added after this comparison: most of its magnets, ordered alloys and semimetals, every crystal of over 24 atoms, and those with Pr, Nd or a noble gas. Eleven electron barriers with those metals, seven of them Cr's, were then 0.77 eV off, or 0.43 without Cr on BN, which was 2.2 eV too low. Three more were stopped unfinished.", "properties": {"electron barrier": {"bar": "missed, with an error in a change of substrate of 0.63 eV, against a bar of 0.40 and 1.31 for predicting no change", "least_change_taken_as_resolved": "0.65 eV"}, "hole barrier": {"bar": "missed, with an error in a change of substrate of 0.80 eV, against a bar of 0.40 and 1.71 for predicting no change", "least_change_taken_as_resolved": "0.8 eV"}}, "failed": {"a barrier's change between two metals on one substrate": "an error of 0.44 eV, against a bar of 0.40 and 0.38 for predicting no change", "work of separation": "an error in a change of 1.04 J/m², against a bar of 0.45 and 0.54 for predicting no change"}}, "known_limit": "Against measurements of liquid metals on crystals with a gap, this method's works of separation did worse than predicting no change. They are those of ideal, clean faces, and can be many times the measured ones, above all on diamond, SiC and nitrides.", "no_result": "The electrons did not reach self-consistency.", "run_times": ["structure search with the learned potential PET-MAD and D3 (116 atoms): 279 s on 16 vCPUs (AMD EPYC).", "r²SCAN+rVV10 potentials and edges of a bulk crystal in our DFT code (20 atoms): 20 s on 16 vCPUs (Intel Xeon).", "HSE06 band edges of a bulk crystal in our DFT code (20 atoms): 21 s on 16 vCPUs (AMD EPYC).", "r²SCAN+rVV10 relaxation of a slab in our DFT code, with no result: 6,508 s on 16 vCPUs (AMD EPYC).", "r²SCAN+rVV10 relaxation of a slab in our DFT code, 2 runs (36 to 80 atoms): 64 to 118 s each on 16 vCPUs (AMD EPYC).", "r²SCAN+rVV10 single point of a slab in our DFT code, 2 runs (36 to 80 atoms): 29 to 134 s each on 16 vCPUs (AMD EPYC)."]}